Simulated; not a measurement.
{"formula": "Mg3Rh4Si", "space_group": "R-3m", "property": "orbital make-up of the electronic states", "method": {"name": "r²SCAN, with Löwdin's projections of the states", "program": "our DFT code", "known_error": "In our tests on 61 crystals, our DFT code and VASP agreed within 0.05 eV on a centre and 1 point on a share nine times in ten, but another choice of orbitals often changes a share by 10 to 60% of itself, and typically moves a centre by 0.1 eV, or by 0.3 for an early metal's d and 0.7 for a metal's p."}, "notes": ["Our DFT code projects the states on free atoms' orbitals, made orthogonal by Löwdin's method, and our own script averages over energy, so counts and shares are approximate.", "A shell's centre is the mean energy of the middle 80% of its filled states, over all its element's atoms, and its marks are the means around their 10% and 90% points. Its count includes its share of the bonds, so a formally empty shell has one too.", "Energies are from the Fermi level, and states are counted down to −12 eV, or −17 for Si 3p. A shell may have gaps between its marks, so its centre is a mean and needn't be a level. Weight in a distant band can pull a mark far out, and the centre too.", "Densities of states are of both spins, and are converged to about 5%, except beside narrow peaks and in dips. Those at the Fermi level are averaged over about 0.1 eV, so beside a steep edge they take in its tail.", "The rest of the states lies in shells that aren't named, such as most elements' outer s, or in no orbital, as between the atoms. Most metals' empty p shells aren't projected on, so their neighbours' counts and shares take in part of that weight."], "values": {"filled_shells": {"Rh 4d": {"electrons_per_atom": 8.7, "centre_eV": -2.31, "lower_mark_eV": -4.3, "upper_mark_eV": -0.9}, "Si 3p": {"electrons_per_atom": 2.9, "centre_eV": -4.2, "lower_mark_eV": -5.9, "upper_mark_eV": -1.1}}, "states_at_the_fermi_level_per_eV_per_atom": 0.29, "mean_states_per_eV_per_atom_in_ranges_from_the_fermi_level": {"−1.5 to 0 eV": 0.99, "−0.3 to 0 eV": 0.34, "0 to 0.3 eV": 0.27, "0 to 1.5 eV": 0.25}, "shares_at_the_fermi_level_percent": {"Rh 4d": 64, "Si 3p": 9, "the rest": 27}, "states_at_the_fermi_level_per_eV_per_atom_of_its_element": {"Rh 4d": 0.37, "Si 3p": 0.22}}, "structure": {"cell": {"a": 4.293, "c": 20.903}, "sites": [["Mg", "3a", 0, 0, 0], ["Mg", "6c", 0, 0, 0.2528], ["Rh", "6c", 0, 0, 0.1301], ["Rh", "6c", 0, 0, 0.382], ["Si", "3b", 0, 0, 0.5]], "relaxed_in": "r²SCAN", "starting_structure": "a guess, made by putting other elements into another crystal's structure, and relaxing or resizing it with learned potentials"}, "ground_state": {"method": "r²SCAN", "program": "our DFT code", "energy_above_hull_meV_per_atom": 0, "magnetic_order": "none"}, "notes_on_the_results": {"notes": ["Within 1.5 eV of the Fermi level the density of states, per eV and atom and averaged over about 0.1 eV, is highest (2.14) at −1.45 eV. It stays above half of that from −2.38 to −0.73 eV, which reaches beyond those 1.5 eV. Within 1.5 eV of the Fermi level it is lowest (0.14) at +0.70 eV."]}, "run_times": {"this_property": ["Our DFT code, r²SCAN single point with density of states (8 atoms, 10×10×10 k-mesh, 18×18×18 k-mesh for the density of states): 18 s on 16 vCPUs (AMD EPYC)."]}}